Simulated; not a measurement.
{"material": "amorphous Si₅₃Mg₃₀Sc₁₇ oxide", "family": "silicate, aluminate and oxynitride glasses", "design": {"Al": 0, "Mg": 30, "Sr": 0, "La": 0, "Y": 0, "Sc": 17, "Ta": 0, "Ti": 0, "nitrogen": 0}, "nominal_atomic_percent": {"Si": 20.27, "Mg": 11.47, "Sc": 6.5, "O": 61.76}, "method": "One small cell of this glass, which a learned potential quenched from the melt. r²SCAN in the DFT code relaxed the atoms without spin, in a cell whose volume the potential had set, and HSE06 was run on the result. A gap lies between a cell's highest filled and lowest empty levels at Γ, so tail and defect states count. The formation energy is from the elements' crystals and O₂ and N₂ molecules, with no correction. The quench is many orders of magnitude faster than any real melt's, and the glass has no hydrogen or pores, so a deposited film may be denser or lighter. This composition may crystallise or unmix when it is really melted.", "check_against_measurements": "None of these values has been checked against measurements.", "atoms_in_the_cell": {"Mg": 9, "O": 50, "Sc": 6, "Si": 16}, "shows_crystalline_order": false, "formation_energy_ev_per_atom": -3.072, "r2scan_gap_ev": 4.492, "hse06_gap_ev": 5.586, "relaxation": {"converged": true, "steps": 6, "energy_change_ev": -0.097, "largest_force_left_ev_per_angstrom": 0.06}, "structure_from_the_learned_potential": {"cubic_cell_side_angstrom": 10.161, "positions_angstrom": {"Mg": [[5.326, 0.037, 7.805], [7.242, 8.362, 9.376], [9.143, 8.265, 6.639], [7.172, 5.843, 1.279], [6.118, 4.981, 5.645], [8.353, 5.952, 3.661], [3.106, 0.959, 0.476], [7.203, 1.133, 0.12], [2.016, 4.05, 0.846]], "O": [[9.942, 2.286, 4.2], [1.192, 7.908, 9.095], [2.169, 3.626, 3.757], [8.668, 1.172, 1.467], [0.838, 7.143, 3.926], [3.19, 7.358, 7.407], [5.57, 6.091, 7.347], [8.228, 4.598, 2.259], [6.472, 9.463, 0.973], [1.6, 5.395, 8.274], [7.939, 1.805, 6.417], [5.136, 3.491, 9.168], [1.292, 0.2, 0.038], [5.821, 8.829, 3.506], [7.636, 4.726, 7.193], [4.795, 7.451, 1.538], [9.946, 9.524, 3.532], [9.175, 8.914, 0.151], [7.075, 6.14, 9.61], [6.331, 2.543, 1.184], [0.58, 3.057, 1.801], [1.14, 8.317, 1.613], [1.252, 3.137, 9.463], [5.284, 8.417, 8.626], [2.464, 9.122, 3.855], [3.619, 2.827, 1.059], [5.258, 1.888, 6.952], [0.426, 3.397, 6.928], [4.059, 1.087, 8.962], [7.987, 7.364, 2.291], [4.263, 1.022, 4.372], [4.537, 3.959, 5.051], [8.789, 1.891, 8.98], [5.257, 4.937, 1.307], [2.769, 5.769, 0.863], [3.758, 5.762, 3.33], [2.274, 5.48, 5.443], [7.263, 1.105, 3.849], [7.844, 8.862, 5.213], [7.18, 0.103, 8.459], [9.668, 5.377, 5.066], [5.268, 8.402, 6.038], [0.713, 7.197, 6.596], [3.025, 3.249, 7.563], [7.903, 7.382, 7.691], [9.498, 10.136, 6.992], [7.235, 3.663, 4.629], [2.013, 1.232, 2.873], [4.034, 10.003, 1.961], [6.708, 6.565, 4.703]], "Sc": [[8.83, 0.551, 4.908], [7.937, 2.757, 2.711], [8.886, 3.663, 5.979], [8.347, 9.24, 2.09], [5.818, 2.123, 5.01], [0.012, 1.79, 0.249]], "Si": [[0.861, 6.215, 5.237], [3.258, 0.311, 3.397], [1.07, 8.569, 3.214], [6.433, 8.14, 4.857], [3.244, 4.649, 4.411], [1.726, 6.947, 7.929], [1.535, 3.774, 7.999], [1.089, 2.54, 3.247], [5.076, 3.412, 0.655], [4.042, 6.015, 1.748], [4.322, 2.484, 8.144], [8.404, 0.941, 7.73], [0.642, 8.851, 0.142], [4.789, 7.539, 7.393], [5.302, 8.917, 1.977], [7.142, 5.997, 8.028]]}}, "structure_relaxed_by_dft": {"cubic_cell_side_angstrom": 10.161, "positions_angstrom": {"Mg": [[5.303, 0.04, 7.825], [7.221, 8.365, 9.36], [9.133, 8.257, 6.624], [7.182, 5.825, 1.255], [6.11, 4.999, 5.647], [8.309, 5.93, 3.654], [3.096, 0.989, 0.491], [7.206, 1.137, 0.141], [2.003, 4.069, 0.838]], "O": [[9.927, 2.273, 4.171], [1.193, 7.921, 9.075], [2.178, 3.587, 3.77], [8.686, 1.18, 1.467], [0.836, 7.134, 3.911], [3.189, 7.391, 7.379], [5.555, 6.102, 7.348], [8.204, 4.581, 2.258], [6.504, 9.441, 1.004], [1.649, 5.403, 8.293], [7.961, 1.792, 6.414], [5.163, 3.476, 9.182], [1.28, 0.208, 0.043], [5.788, 8.836, 3.529], [7.63, 4.746, 7.184], [4.792, 7.448, 1.552], [9.949, 9.502, 3.516], [9.184, 8.899, 0.121], [7.062, 6.191, 9.602], [6.312, 2.528, 1.212], [0.596, 3.061, 1.797], [1.137, 8.314, 1.602], [1.273, 3.134, 9.451], [5.249, 8.423, 8.655], [2.483, 9.109, 3.843], [3.608, 2.853, 1.053], [5.277, 1.886, 6.973], [0.438, 3.457, 6.927], [4.053, 1.091, 8.977], [7.985, 7.348, 2.283], [4.247, 1.035, 4.369], [4.535, 3.961, 5.075], [8.799, 1.886, 8.973], [5.275, 4.938, 1.312], [2.774, 5.78, 0.866], [3.755, 5.727, 3.324], [2.265, 5.469, 5.435], [7.268, 1.111, 3.891], [7.845, 8.863, 5.195], [7.161, 0.12, 8.474], [9.638, 5.385, 5.054], [5.305, 8.435, 6.086], [0.704, 7.175, 6.588], [3.047, 3.25, 7.569], [7.863, 7.412, 7.662], [9.479, 10.104, 7.021], [7.222, 3.662, 4.64], [2.003, 1.204, 2.841], [4.053, 10.015, 1.951], [6.683, 6.57, 4.697]], "Sc": [[8.832, 0.548, 4.901], [7.947, 2.746, 2.707], [8.874, 3.668, 5.999], [8.406, 9.191, 2.05], [5.833, 2.128, 5.028], [0.006, 1.808, 0.231]], "Si": [[0.848, 6.201, 5.222], [3.262, 0.312, 3.392], [1.08, 8.565, 3.207], [6.424, 8.144, 4.868], [3.24, 4.626, 4.412], [1.737, 6.949, 7.912], [1.563, 3.781, 7.994], [1.087, 2.524, 3.238], [5.075, 3.414, 0.668], [4.049, 6.005, 1.745], [4.338, 2.483, 8.161], [8.403, 0.928, 7.737], [0.65, 8.855, 0.13], [4.794, 7.547, 7.408], [5.313, 8.908, 1.99], [7.135, 6.02, 8.023]]}}, "run_times": ["a learned potential's quench at 7 K/ps in LAMMPS, 4 melts to a run, 4 runs (400 atoms): 4,055 to 4,276 s each on 4 vCPUs (AMD EPYC).", "a learned potential's quench of 6 small cells in LAMMPS (81 atoms): 351 s on 4 vCPUs (AMD EPYC).", "r²SCAN relaxation, 6 runs (76 to 81 atoms): 28 to 47 s each on 16 vCPUs (Intel Xeon).", "r²SCAN single point, 6 runs (76 to 81 atoms): 7 to 19 s each on 16 vCPUs (Intel Xeon).", "HSE06 single point, 6 runs (76 to 81 atoms): 15 to 30 s each on 16 vCPUs (Intel Xeon)."]}